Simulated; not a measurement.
{"material": "P6₃/mmc InGaO₃(10-10) on R-3m KHoS₂(0001)", "family": "junctions of semiconductors and insulators", "design": {"substrate": "KHoS2", "film": "InGaO3", "fit": 1}, "method": "One abrupt interface between two stoichiometric slabs in vacuum, at 0 K, with the film strained to the substrate. Indices are on the axes of each space group's standard setting. Each crystal was relaxed beforehand in r²SCAN+rVV10 in VASP. The learned potential PET-MAD ranked its faces and endings, and with D3 chose the arrangement, and but for magnetic metals and some other magnets set the film's thinning and inner displacements and each slab's far face, which DFT holds as they are. r²SCAN+rVV10 in our DFT code (PAW, 480 eV, dipole correction) relaxed up to 6 Å on each side of the interface, and the same atoms of each slab alone, for up to three pairs of endings. The values are those of the pair with the highest work of separation less the cost of its two cuts, which is the potential's less what the bare slabs gain in DFT. Band edges are those of the unstrained bulk crystals in HSE06, plus any spin–orbit shift from r²SCAN in VASP, lined up by the atoms' potentials in each slab's middle, and followed to the interface along any field there.", "check_against_measurements": {"summary": "The valence offsets were compared with published measurements on 103 pairs, whatever face was measured, and the conduction offsets on 40, many of them derived from measured gaps. They were 0.91 and 0.93 eV off (root mean square). Half of the valence offsets were within 0.38 eV, but 19 missed by over 1 eV, and the worst by 3.9 eV. Sorted afterwards, those with a face that is said to be made neutral by a partly filled plane, or with a warning of a field, did no better than predicting no change, and those with a gap of over 6 eV were about 1.2 eV off. The work and the dipole are unchecked. About a fifth of the library was added after this comparison: most of its magnets, ordered alloys and semimetals, every crystal of over 24 atoms, and those with Pr, Nd or a noble gas.", "properties": {"valence offset": {"bar": "missed, with a mean error in a change of 0.92 eV, against a bar of 0.35 and 1.76 for predicting no change", "least_change_taken_as_resolved": "0.95 eV"}, "conduction offset": {"bar": "missed, with a mean error in a change of 0.70 eV, against a bar of 0.35 and 1.42 for predicting no change", "least_change_taken_as_resolved": "0.95 eV"}}}, "known_limit": "Where our DFT code holds a lanthanide's 4f shell in the core, it uses pslibrary's PAW files with an added f projector. That projector was set by agreement with VASP, so a repeat in VASP isn't wholly independent.", "warnings": ["The 4f electrons of Ho are held in the core, as for a trivalent atom, by pslibrary's PAW files with an added f projector that was set by agreement with VASP.", "Nothing tests how far the two crystals would react in time, or whether this interface could be grown. Other faces, endings or oxygen contents can give very different values."], "caution": "Some of these results are doubtful; see the notes after them.", "substrate": {"formula": "KHoS2", "space_group": "R-3m", "lattice_lengths_A": [4.0, 4.0, 21.816], "face": "(0001)", "cells_in_the_ending": 2, "outer_planes_before_relaxing": "K, S₂ at 2.2 Å", "on_the_relaxed_bare_face": "each element's outermost atom lies at a depth of 0.0 Å for K, 1.8 Å for S and 3.3 Å for Ho", "hse06_gap_eV": 3.18, "r2scan_rvv10_gap_without_spin_orbit_coupling_eV": 2.65, "spin_orbit_coupling_included": true, "bare_ionisation_energy_eV": 2.31, "bare_electron_affinity_eV": -0.87}, "film": {"formula": "InGaO3", "space_group": "P6_3/mmc", "lattice_lengths_A": [3.322, 3.322, 12.027], "face": "(10-10)", "cells_in_the_ending": 1, "outer_planes_before_relaxing": "GaO₂, In₂O₂ at 1.0 Å, GaO₂ at 1.9 Å, GaO₂ at 2.9 Å", "on_the_relaxed_bare_face": "each element's outermost atom lies at a depth of 0.0 Å for O, 0.3 Å for Ga and 1.0 Å for In", "note": "The lattice lengths are the unstrained crystal's, and the bare levels the strained film's.", "hse06_gap_eV": 3.3, "r2scan_rvv10_gap_without_spin_orbit_coupling_eV": 2.19, "spin_orbit_coupling_included": true, "bare_ionisation_energy_eV": 7.3, "bare_electron_affinity_eV": 4.01}, "fit": "2 cells of InGaO₃(10-10) on 6 of KHoS₂(0001), with [1-210] along [1-100], in 83.1 Å² and 212 atoms; the film is strained by +4.3% and −0.2% in the plane and −2.1% along its normal", "values": {"valence_offset_eV": -2.73, "conduction_offset_eV": -2.61, "work_of_separation_J_per_m2": 0.32, "shortest_distance_across_A": 2.85, "interface_dipole_eV": 2.27, "alignment": "staggered (type II), with the lower conduction edge in InGaO₃ and the higher valence edge in KHoS₂"}, "standard_errors": {"valence_offset_eV": 0.2, "conduction_offset_eV": 0.2, "interface_dipole_eV": 0.2}, "definitions": {"valence_offset_eV": "The film's valence edge less the substrate's.", "conduction_offset_eV": "The film's conduction edge less the substrate's.", "work_of_separation_J_per_m2": "The energy to part the interface into two relaxed slabs, with the film still strained.", "shortest_distance_across_A": "The shortest distance between an atom of the substrate and one of the film.", "interface_dipole_eV": "How far joining raises the film's levels against the substrate's, from where a common vacuum level puts them.", "standard_errors": "Rough allowances for tied endings, a field in a slab, charge in r²SCAN's bands or a semimetal's gap on the k-mesh. They aren't statistical, and leave out the method's own error."}, "search": ["the learned potential PET-MAD, with D3's dispersion, relaxed 32 placings, and has a work of separation of 0.55 J/m² for this one", "KHoS₂(0001) is made neutral by a partly filled outer plane, and ends, before relaxing and in 2 cells of its face, in K, S₂ at 2.2 Å", "InGaO₃ ends, before relaxing and in one cell of its face, in GaO₂, In₂O₂ at 1.0 Å, GaO₂ at 1.9 Å, GaO₂ at 2.9 Å", "the potential has no spin, and was given Y in place of Ho"], "other_endings": [], "bonding": "shortest distance across 2.85 Å (O–K, the film's atom first); contacts within 1.17 times their covalent radii and 0.7 Å of both atoms' shortest: O–K 4.8 per nm² at 2.85–2.96 Å, In–K 1.2 per nm² at 3.44 Å", "structure": {"cell_A": [[-5.999, -3.464, 0.0], [5.999, -10.391, 0.0], [0.0, 0.0, 56.0]], "symbols": "K S S Ho Ho S S K K S S Ho Ho S S K K S S Ho Ho S S K K S S Ho Ho S S K K S S Ho Ho S S K K S S Ho Ho S S K K S S Ho Ho S S K K S S Ho Ho S S K K S S Ho Ho S S K Ga O O In In O O Ga O O Ga O O In In O O Ga O O Ga O O In In O O Ga O O Ga O O In In O O Ga O O Ga O O In In O O Ga O O Ga O O In In O O Ga O O Ga O O In In O O Ga O O Ga O O In In O O Ga O O Ga O O In In O O Ga O O Ga O O In In O O Ga O O Ga O O In In O O Ga O O Ga O O In In O O Ga O O Ga O O In In O O Ga O O Ga O O In In O O Ga O O", "substrate_atoms": 72, "positions_from_the_learned_potential_A": [[-0.02, -6.94, 6.74], [-2.0, -8.08, 8.63], [1.99, -8.08, 8.59], [2.01, -5.77, 10.08], [-0.02, -9.25, 10.12], [0.01, -6.92, 11.6], [3.98, -6.93, 11.6], [2.0, -8.08, 13.74], [-2.0, -8.08, 13.74], [-0.0, -9.24, 15.9], [2.0, -5.77, 15.9], [-2.0, -10.39, 17.37], [-0.0, -6.93, 17.37], [2.0, -8.08, 18.85], [-2.0, -8.08, 18.85], [2.0, -5.77, 21.01], [-0.0, -9.24, 21.01], [-0.02, -6.94, 23.07], [-1.98, -10.38, 23.08], [-2.02, -8.1, 24.65], [2.01, -8.07, 24.59], [1.99, -5.78, 26.07], [0.01, -9.22, 26.08], [0.02, -6.93, 28.09], [-2.02, -3.48, 6.74], [-4.0, -4.62, 8.63], [-0.01, -4.62, 8.59], [0.01, -2.3, 10.08], [-2.02, -5.78, 10.12], [-1.99, -3.45, 11.6], [1.98, -3.47, 11.6], [-0.0, -4.62, 13.74], [-4.0, -4.62, 13.74], [-2.0, -5.77, 15.9], [-0.0, -2.31, 15.9], [-4.0, -6.93, 17.37], [-2.0, -3.46, 17.37], [-0.0, -4.62, 18.85], [-4.0, -4.62, 18.85], [-0.0, -2.31, 21.01], [-2.0, -5.77, 21.01], [-2.02, -3.47, 23.07], [-3.98, -6.92, 23.08], [-4.01, -4.63, 24.65], [0.02, -4.62, 24.59], [-0.01, -2.32, 26.03], [-1.98, -5.77, 26.09], [-1.97, -3.46, 28.02], [1.98, -10.41, 6.74], [0.0, -11.54, 8.63], [3.99, -11.55, 8.59], [4.01, -9.23, 10.08], [1.98, -12.71, 10.12], [2.01, -10.38, 11.6], [5.98, -10.4, 11.6], [4.0, -11.55, 13.74], [-0.0, -11.55, 13.74], [2.0, -12.7, 15.9], [4.0, -9.24, 15.9], [-0.0, -13.85, 17.37], [2.0, -10.39, 17.37], [4.0, -11.55, 18.85], [-0.0, -11.55, 18.85], [4.0, -9.24, 21.01], [2.0, -12.7, 21.01], [1.98, -10.4, 23.07], [0.02, -13.84, 23.08], [-0.02, -11.56, 24.65], [-1.99, -1.15, 24.6], [3.99, -9.24, 26.03], [2.01, -12.69, 26.11], [2.01, -10.35, 28.04], [1.46, -5.97, 48.94], [2.37, -7.55, 49.25], [0.55, -4.39, 49.26], [-1.64, -10.99, 48.25], [-4.44, -6.14, 48.25], [-0.05, -13.76, 48.0], [-3.04, -8.57, 48.13], [4.46, -11.16, 47.36], [3.4, -9.33, 47.46], [-0.48, -2.61, 47.47], [-3.04, -8.57, 46.24], [-2.07, -10.25, 46.27], [-4.01, -6.89, 46.27], [2.98, -8.61, 45.44], [-0.07, -3.33, 45.44], [4.46, -11.17, 45.4], [1.46, -5.97, 45.46], [-0.04, -13.76, 44.5], [-1.02, -12.07, 44.52], [-5.07, -5.06, 44.52], [1.46, -5.97, 43.59], [2.44, -7.66, 43.54], [0.47, -4.28, 43.54], [-1.54, -11.16, 42.62], [-4.54, -5.97, 42.62], [-0.04, -13.76, 42.55], [-3.04, -8.57, 42.69], [4.46, -11.17, 41.65], [3.47, -9.48, 41.7], [-0.56, -2.46, 41.7], [-3.04, -8.57, 40.77], [-2.06, -10.26, 40.72], [-4.03, -6.88, 40.72], [2.96, -8.57, 39.8], [-0.04, -3.37, 39.8], [4.46, -11.17, 39.73], [1.46, -5.97, 39.88], [2.96, -12.03, 38.83], [1.97, -10.34, 38.88], [-2.06, -3.33, 38.88], [1.46, -5.97, 37.96], [2.44, -7.66, 37.91], [0.47, -4.28, 37.91], [-1.54, -11.16, 36.99], [-4.54, -5.97, 36.99], [-0.04, -13.76, 36.91], [-3.04, -8.57, 37.06], [4.46, -11.17, 36.02], [3.47, -9.48, 36.06], [-0.56, -2.46, 36.07], [-3.04, -8.57, 35.12], [-2.07, -10.25, 35.09], [-4.01, -6.88, 35.06], [2.96, -8.52, 34.19], [-0.03, -3.42, 34.19], [4.46, -11.16, 34.12], [1.46, -5.98, 34.16], [2.93, -11.99, 33.37], [1.96, -10.3, 33.24], [-2.09, -3.28, 33.44], [1.45, -5.97, 32.23], [2.64, -7.65, 32.15], [0.27, -4.28, 32.17], [-1.35, -11.49, 31.36], [-4.44, -6.15, 31.39], [-0.12, -13.63, 31.45], [-3.26, -8.19, 31.52], [4.46, -11.18, 30.69], [3.46, -9.62, 30.37], [-0.6, -2.37, 30.35], [-1.54, -7.7, 48.94], [-0.63, -9.28, 49.25], [-2.45, -6.12, 49.26], [1.36, -9.26, 48.25], [-1.44, -4.41, 48.25], [2.95, -12.03, 48.0], [-0.04, -6.83, 48.13], [1.46, -12.9, 47.36], [0.4, -11.06, 47.46], [-3.48, -4.34, 47.47], [-0.04, -6.83, 46.24], [0.93, -8.51, 46.27], [-1.01, -5.16, 46.27], [-0.02, -10.34, 45.44], [-3.07, -5.06, 45.44], [1.46, -12.9, 45.4], [-1.54, -7.7, 45.46], [2.96, -12.03, 44.5], [1.98, -10.34, 44.52], [-2.07, -3.33, 44.52], [-1.54, -7.7, 43.59], [-0.56, -9.39, 43.54], [-2.53, -6.01, 43.54], [1.46, -9.43, 42.62], [-1.54, -4.24, 42.62], [2.96, -12.03, 42.55], [-0.04, -6.84, 42.69], [1.46, -12.9, 41.65], [0.47, -11.21, 41.7], [-3.56, -4.2, 41.7], [-0.04, -6.84, 40.77], [0.94, -8.53, 40.72], [-1.03, -5.15, 40.72], [-0.04, -10.3, 39.8], [-3.04, -5.1, 39.8], [1.46, -12.9, 39.73], [-1.54, -7.7, 39.88], [-0.04, -13.76, 38.83], [-1.03, -12.07, 38.88], [-5.06, -5.06, 38.88], [-1.54, -7.7, 37.96], [-0.56, -9.39, 37.91], [-2.53, -6.01, 37.91], [1.46, -9.43, 36.99], [-1.54, -4.24, 36.99], [2.96, -12.03, 36.91], [-0.04, -6.84, 37.06], [1.46, -12.9, 36.02], [0.47, -11.21, 36.06], [-3.56, -4.2, 36.07], [-0.04, -6.84, 35.12], [0.94, -8.53, 35.05], [-1.01, -5.16, 35.09], [-0.08, -10.27, 34.19], [-3.01, -5.14, 34.19], [1.45, -12.9, 34.12], [-1.53, -7.71, 34.16], [-0.02, -13.8, 33.35], [-1.0, -12.1, 33.38], [-5.04, -5.11, 33.21], [-1.54, -7.7, 32.22], [-0.66, -9.57, 32.15], [-2.41, -5.83, 32.17], [1.38, -9.28, 31.43], [-1.74, -3.91, 31.45], [-2.98, -1.78, 31.47], [0.16, -7.18, 31.43], [1.46, -12.91, 30.64], [0.61, -11.27, 30.34], [-3.64, -4.13, 30.34]], "relaxed_positions_A": [[-0.02, -6.94, 6.74], [-2.0, -8.08, 8.63], [1.99, -8.08, 8.59], [2.01, -5.77, 10.08], [-0.02, -9.25, 10.12], [0.01, -6.92, 11.6], [3.98, -6.93, 11.6], [2.0, -8.08, 13.74], [-2.0, -8.08, 13.74], [0.0, -9.24, 15.9], [2.0, -5.77, 15.9], [-2.0, -10.39, 17.37], [0.0, -6.93, 17.37], [2.0, -8.08, 18.85], [-2.0, -8.08, 18.85], [2.0, -5.77, 21.01], [0.0, -9.24, 21.01], [-0.02, -6.94, 23.16], [-1.99, -10.38, 23.17], [-2.03, -8.09, 24.68], [2.01, -8.06, 24.64], [1.98, -5.78, 26.12], [-0.0, -9.21, 26.13], [-0.01, -6.92, 28.16], [-2.02, -3.48, 6.74], [-4.0, -4.62, 8.63], [-0.01, -4.62, 8.59], [0.01, -2.3, 10.08], [-2.02, -5.78, 10.12], [-1.99, -3.45, 11.6], [1.98, -3.47, 11.6], [0.0, -4.62, 13.74], [-4.0, -4.62, 13.74], [-2.0, -5.77, 15.9], [0.0, -2.31, 15.9], [-4.0, -6.93, 17.37], [-2.0, -3.46, 17.37], [0.0, -4.62, 18.85], [-4.0, -4.62, 18.85], [0.0, -2.31, 21.01], [-2.0, -5.77, 21.01], [-2.01, -3.47, 23.17], [-3.99, -6.92, 23.17], [-4.01, -4.63, 24.67], [0.02, -4.62, 24.64], [0.0, -2.3, 26.08], [-1.98, -5.78, 26.13], [-1.96, -3.47, 27.99], [1.98, -10.41, 6.74], [0.0, -11.54, 8.63], [3.99, -11.55, 8.59], [4.01, -9.23, 10.08], [1.98, -12.71, 10.12], [2.01, -10.38, 11.6], [5.98, -10.4, 11.6], [4.0, -11.55, 13.74], [0.0, -11.55, 13.74], [2.0, -12.7, 15.9], [4.0, -9.24, 15.9], [0.0, -13.85, 17.37], [2.0, -10.39, 17.37], [4.0, -11.55, 18.85], [0.0, -11.55, 18.85], [4.0, -9.24, 21.01], [2.0, -12.7, 21.01], [1.99, -10.39, 23.17], [0.02, -13.84, 23.17], [-0.02, -11.54, 24.68], [-1.98, -1.14, 24.63], [4.0, -9.24, 26.09], [2.01, -12.69, 26.14], [2.0, -10.34, 28.01], [1.46, -5.97, 48.9], [2.38, -7.55, 49.21], [0.55, -4.4, 49.21], [-1.64, -11.0, 48.21], [-4.44, -6.15, 48.21], [-0.05, -13.76, 47.96], [-3.04, -8.57, 48.09], [4.46, -11.17, 47.31], [3.4, -9.33, 47.42], [-0.48, -2.61, 47.42], [-3.04, -8.57, 46.19], [-2.07, -10.25, 46.22], [-4.01, -6.89, 46.23], [2.98, -8.61, 45.39], [-0.07, -3.34, 45.39], [4.46, -11.17, 45.35], [1.46, -5.97, 45.42], [-0.04, -13.77, 44.45], [-1.02, -12.08, 44.47], [-5.06, -5.07, 44.47], [1.46, -5.97, 43.54], [2.44, -7.66, 43.49], [0.48, -4.28, 43.5], [-1.54, -11.17, 42.57], [-4.54, -5.97, 42.57], [-0.04, -13.77, 42.5], [-3.04, -8.57, 42.65], [4.46, -11.17, 41.6], [3.48, -9.48, 41.65], [-0.56, -2.47, 41.65], [-3.04, -8.57, 40.73], [-2.06, -10.26, 40.68], [-4.02, -6.88, 40.68], [2.96, -8.57, 39.76], [-0.04, -3.38, 39.76], [4.46, -11.17, 39.69], [1.46, -5.97, 39.83], [2.96, -12.04, 38.79], [1.98, -10.35, 38.84], [-2.06, -3.34, 38.84], [1.46, -5.97, 37.91], [2.44, -7.66, 37.86], [0.48, -4.28, 37.86], [-1.54, -11.17, 36.94], [-4.54, -5.97, 36.94], [-0.04, -13.77, 36.87], [-3.04, -8.57, 37.02], [4.46, -11.17, 35.97], [3.48, -9.48, 36.02], [-0.56, -2.47, 36.02], [-3.04, -8.57, 35.06], [-2.07, -10.25, 35.06], [-4.01, -6.89, 35.03], [2.95, -8.52, 34.12], [-0.02, -3.42, 34.13], [4.46, -11.16, 34.09], [1.46, -5.98, 34.13], [2.93, -12.0, 33.31], [1.96, -10.31, 33.22], [-2.09, -3.29, 33.39], [1.46, -5.97, 32.17], [2.62, -7.66, 32.12], [0.29, -4.28, 32.14], [-1.36, -11.47, 31.29], [-4.47, -6.1, 31.3], [-0.11, -13.64, 31.4], [-3.24, -8.22, 31.5], [4.47, -11.18, 30.62], [3.46, -9.63, 30.35], [-0.58, -2.37, 30.34], [-1.54, -7.71, 48.9], [-0.62, -9.28, 49.21], [-2.45, -6.13, 49.21], [1.36, -9.27, 48.21], [-1.44, -4.42, 48.21], [2.95, -12.03, 47.96], [-0.04, -6.84, 48.09], [1.46, -12.9, 47.31], [0.4, -11.06, 47.42], [-3.48, -4.35, 47.42], [-0.04, -6.84, 46.19], [0.93, -8.52, 46.22], [-1.01, -5.16, 46.23], [-0.02, -10.34, 45.39], [-3.07, -5.07, 45.39], [1.46, -12.9, 45.35], [-1.54, -7.71, 45.42], [2.96, -12.04, 44.45], [1.98, -10.34, 44.47], [-2.06, -3.34, 44.47], [-1.54, -7.71, 43.54], [-0.56, -9.4, 43.49], [-2.52, -6.02, 43.5], [1.46, -9.44, 42.57], [-1.54, -4.24, 42.57], [2.96, -12.04, 42.5], [-0.04, -6.84, 42.65], [1.46, -12.9, 41.6], [0.48, -11.21, 41.65], [-3.56, -4.2, 41.65], [-0.04, -6.84, 40.73], [0.94, -8.53, 40.68], [-1.02, -5.15, 40.68], [-0.04, -10.3, 39.76], [-3.04, -5.11, 39.76], [1.46, -12.9, 39.69], [-1.54, -7.71, 39.83], [-0.04, -13.77, 38.79], [-1.02, -12.08, 38.84], [-5.06, -5.07, 38.84], [-1.54, -7.71, 37.91], [-0.56, -9.4, 37.86], [-2.52, -6.02, 37.86], [1.46, -9.44, 36.94], [-1.54, -4.24, 36.94], [2.96, -12.04, 36.87], [-0.04, -6.84, 37.02], [1.46, -12.9, 35.97], [0.48, -11.21, 36.02], [-3.56, -4.2, 36.02], [-0.04, -6.84, 35.07], [0.93, -8.53, 35.03], [-1.01, -5.17, 35.06], [-0.09, -10.27, 34.12], [-3.01, -5.15, 34.13], [1.45, -12.9, 34.09], [-1.54, -7.71, 34.13], [-0.02, -13.8, 33.3], [-1.0, -12.1, 33.33], [-5.04, -5.11, 33.19], [-1.54, -7.7, 32.17], [-0.66, -9.56, 32.12], [-2.42, -5.85, 32.14], [1.4, -9.34, 31.36], [-1.72, -3.93, 31.39], [-2.97, -1.78, 31.43], [0.13, -7.14, 31.42], [1.46, -12.92, 30.59], [0.62, -11.26, 30.34], [-3.64, -4.15, 30.33]], "largest_force_eV_per_A": 0.04}, "notes_on_the_results": {"warnings": ["KHoS₂'s bare levels, and so the dipole, are those of its partly filled plane, and may be far from a real surface's. So may the line-up, where the crystals hardly bond.", "In r²SCAN's narrower gaps the two crystals' bands overlap, so charge that passes between them may make the offsets too small."]}, "run_times": ["structure search with the learned potential PET-MAD and D3 (212 atoms): 910 s on 16 vCPUs (AMD EPYC).", "r²SCAN+rVV10 potentials and edges of a bulk crystal in our DFT code, 2 runs (4 to 10 atoms): 6 s each on 16 vCPUs (AMD EPYC).", "HSE06 band edges of a bulk crystal in our DFT code (4 atoms): 18 s on 16 vCPUs (AMD EPYC).", "HSE06 band edges of a bulk crystal in our DFT code (10 atoms): 8 s on 16 vCPUs (AMD EPYC).", "r²SCAN+rVV10 relaxation of a slab in our DFT code, 3 runs (72 to 212 atoms): 56 to 533 s each on 16 vCPUs (AMD EPYC, Intel Xeon).", "r²SCAN+rVV10 single point of a slab in our DFT code, 3 runs (72 to 212 atoms): 45 to 398 s each on 16 vCPUs (AMD EPYC)."]}